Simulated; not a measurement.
{"property": "how strain changes a point defect's energies", "host": "silicon", "formula": "Si", "defect": "an interstitial Mo", "symbol": "Mo_i", "method": "Plane-wave PAW DFT, in a supercell of 256 sites with one k-point away from Γ, Gaussian smearing of 0.01 eV and no symmetry, at 0 K and without vibrations, dispersion or spin–orbit coupling. Each charge starts from its own lowest site, structure and spin, which a search of many sites, rebonded shapes and random moves had found in r²SCAN and HSE06, without strain. HSE06 relaxed the atoms to 0.005 eV/Å without strain, and to 0.01 at each strain of the series. DD-r²SCAN and r²SCAN each moved the atoms again, without strain. Each method has its own lattice and elastic constants, and its cutoff's middle is 390 eV in HSE06, 450 eV in DD-r²SCAN and 450 eV in r²SCAN. DD-r²SCAN is a dielectric-dependent global hybrid on r²SCAN, whose 8.5% of exact exchange is the inverse of r²SCAN's optical permittivity. G₀W₀ gives only the slope of the host's gap, on r²SCAN's orbitals and lattice and among 6×6×6 k-points, and warned that its gap or screening isn't converged. Each relaxed cell was searched for lower electronic states, with an open shell's net spin held. A strained one starts from the unstrained structure and magnetic order, so another form may come lower under strain. Dipoles come from the stress less the perfect supercell's, averaged over the defect's own symmetry. Charged formation energies have Kumagai and Oba's correction, with r²SCAN's static permittivity and its slope in the strain. Their dipoles take the band edge's own slope, in place of the program's estimated offset.", "known_error": "Against measurements, and as a share of their mean size, HSE06 missed the volumes of 12 dopants in Si, Ge, GaAs and diamond by 20% on average, the pressure shifts of 16 levels in Si, Ge, GaAs and InP by 19%, and the traceless dipoles of 6 defects in Si and diamond by 26%, with every clear sign right. Most of those levels' shifts are largely the band's own. No other host was checked, and so no oxide or nitride.", "definitions": "Strain and stress are positive in tension. The conventional cell's a lies along x and its b in the plane of x and y, and tensors are listed as xx, yy, zz, yz, xz and xy. The elastic dipole is minus the formation energy's slope in the strain, with the atoms' chemical potentials fixed. The relaxation volume is that energy's slope in the pressure, where 1 Å³ is 6.24 meV/GPa. It's the crystal's change of volume at a fixed number of sites. An atom's listed neighbours are only its nearest, and may leave out bonds that are over about a tenth longer. A charged defect's values depend on where its electrons go, and have the Fermi level tied to the valence band's top unless they name the conduction band. Where a strain splits either edge, dipoles and slopes take its mean, while the series takes the highest valence state and the lowest conduction one. Under biaxial strain the crystal is a film on the named plane with a free face, and under uniaxial stress a bar along the named direction with free sides, both by linear elasticity. Slopes are for the printed orientation under each equivalent plane or direction. The series takes at each sign the one that lowers the energy most, as if the defect could turn. Each charge is oriented and turned by itself, so the difference of two charges' printed slopes needn't be a level's.", "notes": [], "host_crystal": {"space_group": "Fd-3m", "a_b_c_Å": {"HSE06": [5.439, 5.439, 5.439], "DD-r²SCAN": [5.438, 5.438, 5.438], "r²SCAN": [5.444, 5.444, 5.444]}, "volume_per_atom_Å3": {"HSE06": 20.11, "DD-r²SCAN": 20.1, "r²SCAN": 20.17}, "bulk_modulus_GPa": {"HSE06": 98, "DD-r²SCAN": 99, "r²SCAN": 97}, "elastic_constants_in_HSE06_GPa": {"C11": 169, "C12": 63, "C44": 81}, "band_gap_eV": {"HSE06": 1.14, "DD-r²SCAN": 1.13, "r²SCAN": 0.77}, "gap_under_pressure_meV_per_GPa": {"HSE06": -17.8, "DD-r²SCAN": -17.0, "r²SCAN": -17.7, "G₀W₀": -15.4}, "dipole_to_add_per_unit_charge_for_the_conduction_band_in_HSE06_eV": [-1.7, -1.7, -1.7, 0.0, 0.0, 0.0]}, "states": [{"charge": 1, "net_spin_μB": 1, "structure_in_HSE06": {"point_group_within_0.04_Å": "3m", "in_words": "One Mo lies between the sites, with 4 Si at 2.43 to 2.50 Å and 6 Si at 2.72 to 2.79 Å. The largest moments, in μB, are 0.47 on Mo.", "nearest_atoms_Å": ["Mo 0.00 0.00 0.00", "Si -1.36 -1.43 -1.43", "Si 1.43 -1.43 1.36", "Si 1.42 1.36 -1.42", "Si -1.45 1.45 1.45", "Si -0.03 0.03 2.72", "Si -2.72 0.03 0.03", "Si -0.03 2.72 0.03", "Si 0.00 -2.78 0.00", "Si 0.00 0.00 -2.79", "Si 2.79 0.00 0.00"]}, "Bader_charges_and_volumes_in_HSE06": "Mo +0.21 e and 17.2 Å³", "elastic_dipole_eV": {"HSE06": [3.1, 3.1, 3.1, 0.1, -0.1, -0.1], "DD-r²SCAN": [3.2, 3.2, 3.2, 0.0, 0.0, 0.0], "r²SCAN": [3.0, 3.0, 3.0, -0.1, 0.1, 0.1]}, "relaxation_volume_Å3": {"HSE06": 5.0, "DD-r²SCAN": 5.2, "r²SCAN": 5.0}, "relaxation_volume_with_the_Fermi_level_at_the_conduction_band_Å3": {"HSE06": 2.2, "DD-r²SCAN": 2.5, "r²SCAN": 2.2}, "slopes_of_the_formation_energy": {"meV_per_%_of_biaxial_strain": {"(0 0 1), (0 1 0), (1 0 0)": {"HSE06": -39, "DD-r²SCAN": -41, "r²SCAN": -38}}, "meV_per_%_of_strain_under_uniaxial_stress": {"[1 1 0], [1 0 1], [0 1 -1]": {"HSE06": -17, "DD-r²SCAN": -19, "r²SCAN": -19}, "[1 -1 0], [1 0 -1], [0 1 1]": {"HSE06": -19, "DD-r²SCAN": -19, "r²SCAN": -17}}}}, {"charge": 0, "net_spin_μB": 0, "structure_in_HSE06": {"point_group_within_0.04_Å": "-43m", "in_words": "One Mo lies between the sites, with 4 Si at 2.43 Å and 6 Si at 2.75 Å.", "nearest_atoms_Å": ["Mo 0.00 0.00 0.00", "Si -1.41 -1.41 -1.41", "Si 1.41 -1.41 1.41", "Si 1.41 1.41 -1.41", "Si -1.41 1.41 1.41", "Si 0.00 0.00 2.75", "Si 0.00 -2.75 0.00", "Si 0.00 0.00 -2.75", "Si 2.75 0.00 0.00", "Si 0.00 2.75 0.00", "Si -2.75 0.00 0.00"]}, "Bader_charges_and_volumes_in_HSE06": "Mo +0.09 e and 17.5 Å³", "elastic_dipole_eV": {"HSE06": [1.7, 1.7, 1.7, 0.0, 0.0, 0.0], "DD-r²SCAN": [1.9, 1.9, 1.9, 0.0, 0.0, 0.0], "r²SCAN": [1.7, 1.7, 1.7, 0.0, 0.0, 0.0]}, "relaxation_volume_Å3": {"HSE06": 2.8, "DD-r²SCAN": 3.0, "r²SCAN": 2.9}, "slopes_of_the_formation_energy": {"meV_per_%_of_biaxial_strain": {"(0 0 1), (0 1 0), (1 0 0)": {"HSE06": -21, "DD-r²SCAN": -24, "r²SCAN": -22}}, "meV_per_%_of_strain_under_uniaxial_stress": {"[1 1 0], [1 -1 0], [1 0 -1], [0 1 1], [1 0 1], [0 1 -1]": {"HSE06": -10, "DD-r²SCAN": -11, "r²SCAN": -10}}}}], "levels": [{"transition": "(+1/0)", "above_the_valence_band_eV": {"HSE06": 0.3, "DD-r²SCAN": 0.26, "r²SCAN": 0.08}, "growth_of_its_distance_from_the_valence_band_meV_per_GPa": {"HSE06": -14, "DD-r²SCAN": -14, "r²SCAN": -13}, "growth_of_its_distance_from_the_conduction_band_meV_per_GPa": {"HSE06": -4, "DD-r²SCAN": -3, "r²SCAN": -4}}], "agreement_of_the_methods": "Each of the defect's volumes and slopes has 3 methods. Of the 10 that aren't close to zero, they agree on every sign, and their range is a median 10% of the largest size. They agree on the order of the charges' volumes.", "series_in_HSE06": {"hydrostatic_pressure": {"volume_change_%": [-1.5, 0.0, 1.5], "pressure_GPa": [1.52, 0.0, -1.42], "band_gap_eV": [1.109, 1.136, 1.162], "charge_+1": {"change_in_formation_energy_meV": [48, 0, -44], "the_same_at_the_conduction_band_meV": [21, 0, -18], "mean_distance_from_Mo_to_its_7_nearest_Si_Å": [2.557, 2.567, 2.577]}, "charge_0": {"change_in_formation_energy_meV": [27, 0, -24], "mean_distance_from_Mo_to_its_4_nearest_Si_Å": [2.428, 2.434, 2.441]}, "(+1/0)_above_the_valence_band_eV": [0.278, 0.299, 0.319]}, "biaxial_strain_on_(0 0 1)_unless_another_is_named": {"strain_%": [-2.0, -1.0, 0.0, 1.0, 2.0], "stress_GPa": [-3.92, -1.9, 0.0, 1.8, 3.49], "volume_change_per_unit_strain": 1.26, "band_gap_eV": [0.89, 1.015, 1.136, 0.965, 0.799], "rise_of_the_valence_top_beyond_its_mean_slope_meV": [97, 46, 0, 86, 169], "what_spin–orbit_coupling_would_add_to_that_rise_meV": [0, 0, 0, -14, -16], "charge_+1": {"change_in_formation_energy_meV": [177, 85, 0, 48, 97], "the_same_at_the_conduction_band_meV": [-69, -36, 0, -123, -240], "mean_distance_from_Mo_to_its_7_nearest_Si_Å": [2.551, 2.559, 2.567, 2.576, 2.585]}, "charge_0": {"change_in_formation_energy_meV": [52, 24, 0, -19, -33], "mean_distance_from_Mo_to_its_4_nearest_Si_Å": [2.423, 2.429, 2.434, 2.44, 2.445]}, "(+1/0)_above_the_valence_band_eV": [0.173, 0.237, 0.299, 0.232, 0.169]}, "uniaxial_stress_along_[1 1 0]_unless_another_is_named": {"strain_%": [-1.0, 0.0, 1.0], "stress_GPa": [-1.76, 0.0, 1.7], "volume_change_per_unit_strain": 0.59, "band_gap_eV": [1.027, 1.136, 1.048], "rise_of_the_valence_top_beyond_its_mean_slope_meV": [74, 0, 40], "what_spin–orbit_coupling_would_add_to_that_rise_meV": [-13, 0, -5], "charge_+1": {"direction": ["[1 1 0]", null, "[1 -1 0]"], "change_in_formation_energy_meV": [90, 0, 19], "the_same_at_the_conduction_band_meV": [-19, 0, -69], "mean_distance_from_Mo_to_its_7_nearest_Si_Å": [2.563, 2.567, 2.571]}, "charge_0": {"change_in_formation_energy_meV": [9, 0, -11], "mean_distance_from_Mo_to_its_4_nearest_Si_Å": [2.432, 2.434, 2.437]}, "(+1/0)_above_the_valence_band_eV": [0.217, 0.299, 0.269]}}, "run_times": ["HSE06 relaxation and search for lower states of the perfect supercell, in the DFT code (256 atoms): 30 s on one H200.", "HSE06 relaxation and search for lower states, in the DFT code, 2 runs (257 atoms): 47 to 74 s each on one H200.", "HSE06 relaxations and searches for lower states under strain of the perfect supercell, in the DFT code, 2 runs (256 atoms): 59 to 105 s each on one H100.", "HSE06 relaxations and searches for lower states under strain of the perfect supercell, in the DFT code, 2 runs (256 atoms): 61 to 65 s each on one H200.", "HSE06 relaxations and searches for lower states under strain, in the DFT code, 2 runs (257 atoms): 275 to 465 s each on one H200.", "DD-r²SCAN relaxation and search for lower states of the perfect supercell, in the DFT code (256 atoms): 47 s on one H200.", "DD-r²SCAN relaxation and search for lower states, in the DFT code, 2 runs (257 atoms): 64 to 79 s each on one H200.", "r²SCAN relaxation and search for lower states of the perfect supercell, in the DFT code (256 atoms): 158 s on 16 vCPUs (AMD EPYC).", "r²SCAN relaxation and search for lower states, in the DFT code, 2 runs (257 atoms): 364 to 470 s each on 16 vCPUs (AMD EPYC)."]}